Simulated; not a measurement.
{"property": "nucleation of a metal on a surface: a small cluster, flat against heaped", "metal": "Ru", "atoms": 4, "substrate": "bare TaC(100)", "series": ["Ru clusters on bare TaC(100), by the number of atoms", "Clusters of 4 atoms on bare TaC(100), by the metal", "Clusters of 4 Ru atoms, by the substrate"], "slab": "The slab was cut from the bulk crystal, with 4 atomic layers. The lowest 2 are held at the bulk's places. Its cell has 104 atoms. ", "method": "Plane-wave PAW DFT, with a dipole correction, a 3×3 k-mesh and 0.15 eV of Gaussian smearing, from which the energies are extrapolated to none. r²SCAN+rVV10 (cutoff 450 eV) chose the structures. RPBE (420 eV) and PBEsol (420 eV) relaxed those again wherever they give a value, with no wider search. All are on r²SCAN+rVV10's lattice. In the DFT code each final energy had a search for lower electronic states with collinear spins, which doesn't try every magnetic order. There is no spin–orbit, zero-point or thermal term, and no vibrations were calculated. The free atom is in each method's lowest state, which needn't be the real atom's.", "search": "The learned potentials PET-MAD-S v1.6.0 and PET-OMat-S v1.0.0 (with D3) and a third one relaxed 450 random, grown and altered starts, and any that split or came within 4.3 Å of its periodic image was dropped. r²SCAN+rVV10 at 450 eV on a 2×2 k-mesh shifted off Γ began to relax 17 of their low structures, and went on with 4, of which 2 had the full settings. A potential also chose some of the relaxations' steps, but every structure here ends on DFT's own forces (at most 0.06 eV/Å, or 0.08 in the other relaxed methods).", "definitions": "A cluster is heaped if an atom sits on top of others, or stands over 1.2 Å above one and clearly further from the slab, so an upright one counts. Any other is called flat, and can be tilted, puckered or even three-dimensional. Either may be a saddle. One under which a bond of the slab has parted counts apart, as reacted. Reactions, alloying and defects weren't searched for. But for their difference, the energies are of the lower of flat and heaped, and a positive binding is a gain.", "known_errors": "This method missed our own marks against measurements. In r²SCAN+rVV10, dimers' binding on metals had a median error of 47% (0.09 eV; always guessing the measured median gives 34%), too strong in 6 of 14, with the right sign in 10 of 11 changes over 0.1 eV. Lone atoms' binding, nearly all on metals, had a median error of 26% (0.53 eV; always guessing the measured median gives 15%), too strong in 21 of 26, with the right sign in 48 of 62 changes over 0.1 eV. Whether the flat cluster of six is the lower gave the observed wetting in 50 of 59 pairs, and wrongly said 'wets' in 9 and 'does not wet' in 0, while guessing that metals alone are wetted gets 50. No nitride, silica or passivated face was among these. A search of twice the effort from another seed, on 25 random pairs of this sort, ended over 0.1 eV lower for 8 of 129 structures and as much higher for 1 (by at most 1.2 eV, or 11% of that one's binding against free atoms). It found 6 forms that the first hadn't, and missed 3. With a denser mesh (and a metal one layer thicker) or a wider sheet, the binding per atom of 12 clusters of four against free atoms moved by at most 0.09 eV (2%). Heaped less flat moved by at most 0.11 eV (10% of its mean size), but for one case whose new search missed the lowest heap, by 2.0 eV.", "energies_eV": {"heaped less flat, for the whole cluster (positive if flat is lower)": {"r²SCAN+rVV10": 0.78, "RPBE": 0.69, "PBEsol": 1.18}, "binding per atom, against lone adatoms": {"r²SCAN+rVV10": 0.74, "RPBE": 0.6, "PBEsol": 0.8}, "binding of the last atom, against a lone adatom": {"r²SCAN+rVV10": 0.93, "RPBE": 0.7, "PBEsol": 1.14}, "energy per atom over the bulk metal": {"r²SCAN+rVV10": 1.32, "RPBE": 1.16, "PBEsol": 1.3}, "binding per atom, against free atoms": {"r²SCAN+rVV10": 5.35, "RPBE": 4.82, "PBEsol": 6.46}, "binding against two clusters, of 2 and 2 atoms": {"r²SCAN+rVV10": 0.92, "RPBE": 0.79, "PBEsol": 1.22}}, "agreement_on_the_sign": {"heaped less flat, for the whole cluster (positive if flat is lower)": "all 3 methods agree", "binding per atom, against lone adatoms": "all 3 methods agree"}, "changes_of_form": ["The methods' values for the flat cluster are of unlike magnetic states, whose atoms' moments sum to 4.4 μB in r²SCAN+rVV10, 1.2 μB in RPBE and 0.0 μB in PBEsol."], "structures_in_r²SCAN+rVV10": {"surface_cell_ang": [[11.35, 0.0], [0.0, 11.35]], "flat": {"shape": "planar", "raised_atoms": 0, "distances_between_neighbours_ang": [2.5, 2.5, 2.5, 2.5], "each_atom's_nearest_in_the_slab_ang": ["C 1.95", "C 1.95", "C 1.95", "C 1.95"], "heights_over_the_clean_slab's_highest_atom_but_H_ang": [1.8, 1.8, 1.8, 1.8], "largest_move_of_a_slab_atom_but_H_ang": 0.12, "bader_charge_e": -0.57, "atoms'_Hirshfeld_moments_muB": [1.1, 1.1, 1.1, 1.1], "moment_of_the_cell_muB": 4.4, "work_function_eV": 4.11, "binding_within_the_cluster_lifted_off_and_frozen_eV": 9.0, "binding_of_that_frozen_cluster_to_the_slab_eV": 12.4, "distance_to_its_periodic_image_ang": 7.9, "atoms_from_its_middle_ang": ["Ru -1.73 -0.35 0.00", "Ru 0.35 -1.73 0.00", "Ru 1.73 0.35 0.00", "Ru -0.35 1.73 0.00"], "nearest_slab_atoms_ang": ["C 2.20 0.44 -1.90", "C -0.44 2.20 -1.90", "C 0.44 -2.20 -1.90", "C -2.20 -0.44 -1.89", "Ta 0.00 0.00 -1.98", "Ta 2.71 -1.81 -1.92", "Ta 1.81 2.71 -1.92", "Ta -1.81 -2.71 -1.92", "Ta -2.71 1.81 -1.92", "Ta 4.40 0.88 -1.94", "Ta -0.88 4.40 -1.94", "Ta 0.88 -4.40 -1.94", "Ta -4.40 -0.88 -1.94"]}, "heaped": {"shape": "three-dimensional", "raised_atoms": 1, "distances_between_neighbours_ang": [2.42, 2.42, 2.51, 2.64, 2.65], "each_atom's_nearest_in_the_slab_ang": ["C 1.92", "C 1.93", "Ta 3.16", "C 1.93"], "heights_over_the_clean_slab's_highest_atom_but_H_ang": [1.77, 1.78, 3.13, 1.77], "largest_move_of_a_slab_atom_but_H_ang": 0.17, "bader_charge_e": -0.79, "atoms'_Hirshfeld_moments_muB": [0.7, 0.7, 1.7, 0.7], "moment_of_the_cell_muB": 3.4, "work_function_eV": 4.01, "binding_within_the_cluster_lifted_off_and_frozen_eV": 9.26, "binding_of_that_frozen_cluster_to_the_slab_eV": 11.36, "distance_to_its_periodic_image_ang": 7.5, "atoms_from_its_middle_ang": ["Ru 0.27 -1.38 -0.34", "Ru -2.00 -0.04 -0.34", "Ru -0.14 0.69 1.01", "Ru 1.87 0.73 -0.34"], "nearest_slab_atoms_ang": ["C 0.33 -1.69 -2.24", "C -2.31 0.10 -2.24", "C 2.09 0.98 -2.24", "Ta -0.13 0.62 -2.15", "Ta 2.58 -1.27 -2.16", "Ta -1.90 -2.16 -2.16", "Ta -2.75 2.32 -2.24", "Ta 1.64 3.20 -2.24", "Ta 4.29 1.41 -2.24", "Ta -4.51 -0.36 -2.24", "Ta 0.77 -3.90 -2.24"]}}, "lone_adatom": {"binding_against_the_free_atom_eV": {"r²SCAN+rVV10": 4.61, "RPBE": 4.22, "PBEsol": 5.66}, "in_r²SCAN+rVV10": {"each_atom's_nearest_in_the_slab_ang": ["C 1.85"], "heights_over_the_clean_slab's_highest_atom_but_H_ang": [1.67], "largest_move_of_a_slab_atom_but_H_ang": 0.18, "bader_charge_e": -0.41, "atoms'_Hirshfeld_moments_muB": [0.0], "moment_of_the_cell_muB": 0.0, "work_function_eV": 3.42}}, "free_atom's_unpaired_electrons": {"r²SCAN+rVV10": 4.0, "RPBE": 4.0, "PBEsol": 4.0}, "bulk_metal_cohesive_energy_eV": {"r²SCAN+rVV10": 6.67, "RPBE": 5.98, "PBEsol": 7.77}, "clean_slab_in_r²SCAN+rVV10": {"work_function_eV": 3.57}, "other_runs": "Those of the lone adatom, the clean slab and the other references are in this pair's record of two atoms, and each smaller cluster's in its own.", "run_times": ["relaxations with a learned potential, and not DFT, 5 runs (108 atoms): 1 to 18 s each on one shared H100.", "search for a cluster's structures on the learned potential PET-MAD-S v1.6.0 (108 atoms): 680 s on 8 vCPUs (AMD EPYC).", "search for a cluster's structures on the learned potential PET-OMat-S v1.0.0 (108 atoms): 519 s on 8 vCPUs (AMD EPYC).", "r²SCAN+rVV10 points of a first look at a cluster, in the DFT code, 7 runs (108 atoms): 183 to 687 s each on 16 vCPUs (AMD EPYC, Intel Xeon).", "r²SCAN+rVV10 points of a first look at a cluster (first steps chosen on PET-MAD-S v1.6.0, corrected to them), in the DFT code, 6 runs (108 atoms): 225 to 448 s each on 16 vCPUs (AMD EPYC, Intel Xeon).", "r²SCAN+rVV10 points of a first look at a cluster (first steps chosen on PET-OMat-S v1.0.0, corrected to them), in the DFT code, 4 runs (108 atoms): 223 to 326 s each on 16 vCPUs (AMD EPYC, Intel Xeon).", "r²SCAN+rVV10 points that relax a cluster (first steps chosen on PET-OMat-S v1.0.0, corrected to them), in the DFT code (108 atoms): 357 s on 16 vCPUs (Intel Xeon).", "r²SCAN+rVV10 points that relax a cluster (first steps chosen on PET-MAD-S v1.6.0, corrected to them), in the DFT code, 3 runs (108 atoms): 388 to 575 s each on 16 vCPUs (Intel Xeon).", "r²SCAN+rVV10 points that relax a cluster, with the search for lower states (first steps chosen on PET-OMat-S v1.0.0, corrected to them), in the DFT code (108 atoms): 883 s on 32 vCPUs (AMD EPYC).", "r²SCAN+rVV10 points that relax a cluster, with the search for lower states (first steps chosen on PET-MAD-S v1.6.0, corrected to them), in the DFT code (108 atoms): 864 s on 32 vCPUs (AMD EPYC).", "RPBE points that relax a cluster, with the search for lower states (first steps chosen on PET-OMat-S v1.0.0, corrected to them), in the DFT code (108 atoms): 1,052 s on 32 vCPUs (Intel Xeon).", "PBEsol points that relax a cluster, with the search for lower states (first steps chosen on PET-OMat-S v1.0.0, corrected to them), in the DFT code (108 atoms): 427 s on 32 vCPUs (AMD EPYC).", "r²SCAN+rVV10 single points of a cluster lifted off its slab, with the search for lower states, in the DFT code, 2 runs (4 atoms): 223 to 271 s each on 8 vCPUs (AMD EPYC, Intel Xeon).", "RPBE points that relax a cluster, with the search for lower states (first steps chosen on PET-MAD-S v1.6.0, corrected to them), in the DFT code (108 atoms): 656 s on 32 vCPUs (Intel Xeon).", "PBEsol points that relax a cluster, with the search for lower states (first steps chosen on PET-MAD-S v1.6.0, corrected to them), in the DFT code (108 atoms): 410 s on 32 vCPUs (AMD EPYC)."]}